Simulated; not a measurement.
{"title": "Diffusion of S through Ni₃Al, as an interstitial", "series": ["Light impurities in Ni₃Al, between the sites", "S in intermetallic compounds, between the sites"], "method": "Plane-wave PAW DFT in VASP 6.6.1, in a neutral periodic cell of the ideal crystal, of fixed size, with no spin–orbit coupling. The supercells have no spin, though PBEsol tested the guest's main structures for a moment. The learned potentials PET-MAD-S 1.6 and PET-OMat-S 1.0 proposed structures and shaped the optimiser's steps, and give none of the values. r²SCAN relaxed them with quicker settings: a coarse 2×2×2 k-mesh, a smearing of 0.2 eV, a cutoff of 400 eV, and softer PAW datasets, some with fewer semicore shells. Those also gave the guest's force constants, by central differences with the host held still. Its final energies are single points at 500 eV, with the recommended or harder datasets, on a 6×6×6 mesh in the coarse mesh's density (Harris's energy), extrapolated from a smearing of 0.1 eV to none. For those each structure was given any symmetry that it had within 0.1 Å, and stretched to those datasets' lattice, which was relaxed at 800 eV. r²SCAN+rVV10, PBEsol and RPBE gave single points at those structures on the coarse mesh, stretched to each one's own lattice (for r²SCAN+rVV10 only to first order, by the pressure), and take r²SCAN's correction for the mesh and its force constants. Each relaxed its own gases and elements.", "search": "Between them the potentials found 13 forms and tried 134 paths. r²SCAN's runs on those that could matter numbered 15 for single points, 1 for relaxations and 1 for searches for saddles. Each new saddle that converged was followed down to its ends. Twenty random cases were searched again, harder and from another seed but with the same potentials. They gave no path that was over 0.02 eV (1%) lower. The guest may push out a host atom that stays near, but the crystal has no other defect. In a real film, grain boundaries are often much faster than the lattice.", "definitions": "A migration barrier is the highest saddle of the lowest path found on which the guest can travel without end in those directions, over its lowest form. Directions are on the conventional cell's three axes. The diffusivity is a lone interstitial's, from harmonic transition-state theory for each hop found, summed over the crystal's network of them. It counts only the guest's own vibrations, and leaves out the host's, tunnelling, recrossing, expansion, melting and changes of phase. The theory fails where a barrier is under a few kT, and an error of 0.1 eV is 0.75 decades at 400 °C. The activation energy and D₀ are those of the tangent to ln D against 1/kT. The permeability is the interstitials' steady flux times a film's thickness, with 1 bar of each named gas on one side and no guest on the other. It assumes a dilute solution, surfaces in equilibrium with the gases, and that no compound of the guest forms, so under a reactive gas it's only a coefficient, to be scaled down to the guest's real activity. A relaxation volume is the defect's swelling of the crystal at a fixed shape: the rise in the cell's pressure times its volume, over the bulk modulus for an even scaling of the perfect crystal. A free crystal's can differ much where the crystal is anisotropic or its atoms shift under pressure, and a small one even in sign. The strain energy is roughly what the even swelling would release, and hasn't been taken off.", "known_errors": "We found no sound measurement for this sort of guest and host, so these values are unchecked. In tests, a still finer mesh moved barriers by up to 0.04 eV (3%) in eight cases, harder datasets at 600 eV by up to 0.01 eV (1%) in six, and a self-consistent density by as much in five. The fine mesh's own correction can be 0.2 eV (about 10%), so the path that the coarse one chose may not be quite the lowest. The cell's size wasn't tested. Relaxation volumes come from the coarse mesh, and were up to 12% off for five interstitials, and probably about 20% for copper's vacancy, though one doubtful test gave 50%. A hop that seemed to lie well under the highest had only one single point, which can miss its top.", "doubts": ["With spin, r²SCAN makes this crystal ferromagnetic. These runs leave that out."], "host": {"name": "Ni₃Al", "structure": "Cu₃Au type", "space_group": "Pm-3m (221)", "r²SCAN lattice constants, Å": [3.523, 3.523, 3.523], "r²SCAN bulk modulus, under a uniform stretch with no relaxation, GPa": 203, "supercell": "108 sites, about 11 Å or more from their images", "formation energy, eV per atom": {"r²SCAN": -0.42, "r²SCAN+rVV10": -0.41, "PBEsol": -0.45, "RPBE": -0.42}, "r²SCAN mean Bader charges, e": {"Ni": -0.68, "Al": 2.03}}, "traps": "In r²SCAN, the Al vacancy binds this guest by 2.99 eV. In r²SCAN, the Ni vacancy binds this guest by 2.62 eV. With vacancies in equilibrium, r²SCAN has at most about 10^-9 of the guests as interstitials at 400 °C. So a measured diffusivity would be that much lower, unless the guest moves faster with vacancies, which wasn't calculated. Such traps lower the effective diffusivity, but not the steady permeation by interstitials.", "values": {"migration barrier in all three dimensions, eV": {"static": {"r²SCAN": 1.76, "r²SCAN+rVV10": 1.78, "PBEsol": 1.89, "RPBE": 1.61}, "with zero-point energies": {"r²SCAN": 1.73, "r²SCAN+rVV10": 1.74, "PBEsol": 1.86, "RPBE": 1.57}}, "agreement": "r²SCAN, r²SCAN+rVV10, PBEsol and RPBE put the lowest static barrier from 1.61 to 1.89 eV, a spread of 16% of r²SCAN's value.", "diffusivity": {"log₁₀ D, with D in m²/s": {"100 °C": {"r²SCAN": -28.8, "r²SCAN+rVV10": -29.0, "PBEsol": -30.5, "RPBE": -26.7}, "400 °C": {"r²SCAN": -18.2, "r²SCAN+rVV10": -18.3, "PBEsol": -19.2, "RPBE": -17.1}, "800 °C": {"r²SCAN": -13.3, "r²SCAN+rVV10": -13.4, "PBEsol": -13.9, "RPBE": -12.6}}, "activation energy at 400 °C, eV": {"r²SCAN": 1.76, "r²SCAN+rVV10": 1.77, "PBEsol": 1.88, "RPBE": 1.6}, "log₁₀ D₀ at 400 °C, with D₀ in m²/s": {"r²SCAN": -5.1, "r²SCAN+rVV10": -5.1, "PBEsol": -5.1, "RPBE": -5.1}}, "log₁₀ of the permeability, in atoms m⁻¹ s⁻¹": {"under S₂": {"100 °C": {"r²SCAN": -15.3, "r²SCAN+rVV10": -13.9, "PBEsol": -8.3, "RPBE": -13.7}, "400 °C": {"r²SCAN": -0.5, "r²SCAN+rVV10": 0.3, "PBEsol": 3.3, "RPBE": 0.3}, "800 °C": {"r²SCAN": 6.4, "r²SCAN+rVV10": 6.9, "PBEsol": 8.8, "RPBE": 6.9}}, "under H₂S and H₂": {"100 °C": {"r²SCAN": -23.2, "r²SCAN+rVV10": -21.7, "PBEsol": -18.3, "RPBE": -21.1}, "400 °C": {"r²SCAN": -3.9, "r²SCAN+rVV10": -3.1, "PBEsol": -1.1, "RPBE": -2.7}, "800 °C": {"r²SCAN": 5.2, "r²SCAN+rVV10": 5.7, "PBEsol": 6.9, "RPBE": 5.9}}}}, "the lowest form, in r²SCAN": {"form": "The guest lies 1.76 Å from the nearest site, which is one of Ni.", "guest's nearest atoms' distances, Å": {"Ni": [2.0, 2.0, 2.0, 2.0, 2.0, 2.0]}, "guest's Bader charge, e": -0.64, "guest's Bader volume, Å³": 11.3, "quanta of the guest's vibrations, meV": [60, 60, 60], "relaxation volume, Å³": 19.9, "strain energy of the fixed cell, eV": 0.21, "atoms around the guest (x y z from it, Å)": "Ni 0.00 0.00 -2.00; Ni 0.00 -2.00 0.00; Ni -2.00 0.00 0.00; Ni 2.00 0.00 0.00; Ni 0.00 2.00 0.00; Ni 0.00 0.00 2.00; Al -1.82 -1.82 -1.82; Al 1.82 -1.82 -1.82; Al -1.82 1.82 -1.82; Al 1.82 1.82 -1.82; Al -1.82 -1.82 1.82; Al 1.82 -1.82 1.82; Al -1.82 1.82 1.82; Al 1.82 1.82 1.82"}, "the highest saddle for travel in all three dimensions, in r²SCAN": {"on a hop in which": "the guest moves 1.87 Å", "form": "The guest lies 0.95 Å from the nearest site, which is one of Ni. Site with no atom of its own within 0.7 Å: Ni (0.9 Å from the guest). An atom of Ni (1.9 Å from the guest) lies off the sites, or shares one.", "guest's nearest atoms' distances, Å": {"Ni": [1.92, 1.96, 2.14, 2.14, 2.49], "Al": [2.45, 2.45]}, "guest's Bader charge, e": -0.89, "guest's Bader volume, Å³": 13.4, "quanta of the guest's vibrations across the path, meV": [38, 75], "relaxation volume, Å³": 21.1, "strain energy of the fixed cell, eV": 0.24, "atoms around the guest (x y z from it, Å)": "Ni 0.00 -1.14 -1.55; Ni 0.00 1.31 1.45; Ni -1.78 1.02 -0.59; Ni 1.78 1.02 -0.59; Al -1.96 -0.75 1.25; Al 1.96 -0.75 1.25; Ni 0.00 -2.27 1.02; Ni 0.00 1.09 -2.44; Ni 0.00 2.84 -0.60; Ni 0.00 -0.69 2.94; Ni -1.82 -2.51 -0.69; Ni 1.82 -2.51 -0.69; Al -2.00 -0.72 -2.52; Al 2.00 -0.72 -2.52"}, "path": {"about": "These hops can be repeated without end, with any steps between forms that differ by under 0.35 Å, which are taken to have no barrier and aren't listed. Energies here are r²SCAN's with the quicker settings, which can be 0.1 eV or more off, over form A, which is the lowest. A form with no energy wasn't fully relaxed in DFT, and its shape may be a learned potential's.", "forms": {"A": {"energy, eV": 0.0, "form": "The guest lies 1.76 Å from the nearest site, which is one of Ni.", "guest's nearest atoms' distances, Å": {"Ni": [2.0, 2.0, 2.0, 2.0, 2.0, 2.0]}}, "B": {"energy, eV": null, "form": "The guest lies 1.39 Å from the nearest site, which is one of Ni.", "guest's nearest atoms' distances, Å": {"Ni": [1.97, 1.98, 2.2, 2.21, 2.46, 2.47], "Al": [2.27, 2.27]}}}, "hops": [{"from": "A", "to": "B", "in which": "the guest moves 1.87 Å", "top, eV": 1.82}, {"from": "B", "to": "B", "top, eV": null, "note": "No saddle was shown to join these forms. The path is a learned potential's or a straight one, which DFT checked only by single points."}, {"from": "B", "to": "A", "in which": "the guest moves 1.87 Å", "top, eV": 1.82}]}, "run_times": ["a perfect crystal, relaxed in r²SCAN in VASP, 4 runs (1 to 4 atoms): 50 to 210 s each on 32 vCPUs (AMD EPYC, Intel Xeon).", "a perfect crystal, relaxed in PBEsol in VASP, 3 runs (1 to 4 atoms): 27 to 46 s each on 32 vCPUs (AMD EPYC, Intel Xeon).", "a perfect crystal, relaxed in RPBE in VASP, 3 runs (1 to 4 atoms): 27 to 111 s each on 32 vCPUs (AMD EPYC, Intel Xeon).", "a perfect crystal, relaxed in r²SCAN+rVV10 in VASP, 3 runs (1 to 4 atoms): 52 to 128 s each on 32 vCPUs (AMD EPYC, Intel Xeon).", "a reference gas, relaxed in r²SCAN in VASP, with its vibrations, 3 runs (2 to 3 atoms): 197 to 384 s each on 16 vCPUs (AMD EPYC).", "a reference gas, relaxed in PBEsol in VASP, with its vibrations, 3 runs (2 to 3 atoms): 159 to 232 s each on 16 vCPUs (AMD EPYC).", "a reference gas, relaxed in RPBE in VASP, with its vibrations, 3 runs (2 to 3 atoms): 90 to 222 s each on 16 vCPUs (AMD EPYC, Intel Xeon).", "a reference gas, relaxed in r²SCAN+rVV10 in VASP, with its vibrations, 3 runs (2 to 3 atoms): 550 to 1,131 s each on 16 vCPUs (AMD EPYC, Intel Xeon).", "single points in r²SCAN and r²SCAN+rVV10 in VASP, with Bader charges by critic2, and r²SCAN's levels on the fine mesh, 3 runs (108 to 109 atoms): 2,007 to 3,717 s each on 32 vCPUs (AMD EPYC).", "a PBEsol single point in VASP, on the coarse mesh, 3 runs (108 to 109 atoms): 502 to 589 s each on 16 vCPUs (AMD EPYC, Intel Xeon).", "a RPBE single point in VASP, on the coarse mesh, 3 runs (108 to 109 atoms): 634 to 884 s each on 16 vCPUs (AMD EPYC, Intel Xeon).", "a search for forms and paths with the learned potential PET-MAD-S 1.6, which only proposes structures (109 atoms): 1,234 s on 8 vCPUs (Intel Xeon).", "a search for forms and paths with the learned potential PET-OMat-S 1.0, which only proposes structures (109 atoms): 709 s on 8 vCPUs (Intel Xeon).", "the choice of the next runs, with any further paths from the learned potential PET-MAD-S 1.6, 4 runs: 2 to 3 s each on 4 vCPUs (AMD EPYC).", "a r²SCAN single point in VASP, to screen a proposed structure, 15 runs (109 atoms): 662 to 1,444 s each on 16 vCPUs (AMD EPYC, Intel Xeon).", "a r²SCAN relaxation in VASP, with the guest's force constants (109 atoms): 2,275 s on 32 vCPUs (Intel Xeon).", "a r²SCAN search for a saddle in VASP, with the guest's force constants and a descent to its ends (109 atoms): 7,551 s on 32 vCPUs (AMD EPYC).", "PBEsol single points in VASP, with and without spin, 2 runs (109 atoms): 1,843 to 1,855 s each on 16 vCPUs (AMD EPYC, Intel Xeon)."]}